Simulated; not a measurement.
{"formula": "LaAu4Al", "space_group": "Cmmm", "property": "Bader charges", "method": {"name": "r²SCAN, with Bader's analysis of the density", "program": "our DFT code", "known_error": "In our tests on over 100 crystals, our DFT code's and VASP's mean charges of an element differed by 0.01 e in the median, and by about 0.3 e at most, in perchlorates, where our DFT code's match a calculation with all the electrons."}, "notes": ["A Bader charge is not an oxidation state: in a salt it's usually smaller, and in an alloy it also counts how the atoms share the space.", "Our own script averages the atoms' charges, and gives any maximum of the density on a bond between two like atoms of a non-metal or metalloid to those atoms.", "Electrons between the atoms, as in an electride, count as an atom's unless the density has a maximum there.", "The values leave out spin–orbit coupling."], "values": {"mean_charges_e": {"La": 1.72, "Au": -0.87, "Al": 1.75}, "mean_basin_volumes_Å3": {"La": 22.1, "Au": 23.0, "Al": 8.3}}, "structure": {"cell": {"a": 5.902, "b": 9.142, "c": 4.543}, "sites": [["La", "2a", 0, 0, 0], ["Au", "4f", 0.25, 0.25, 0.5], ["Au", "4i", 0, 0.3451, 0], ["Al", "2c", 0.5, 0, 0.5]], "relaxed_in": "r²SCAN", "starting_structure": "a guess, made by putting other elements into another crystal's structure, and relaxing or resizing it with learned potentials"}, "ground_state": {"method": "r²SCAN", "program": "our DFT code", "energy_above_hull_meV_per_atom": 34, "magnetic_order": "none"}, "run_times": {"this_property": ["Our DFT code, r²SCAN single point with Bader charges (6 atoms, 756 k-points): 24 s on 4 vCPUs (AMD EPYC)."]}}